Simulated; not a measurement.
{"series": "Thermal ALD on tetragonal MoSi₂(112) from MoF5", "what_changes": "the co-reactant", "about": "These values are gathered from the members' own records, and the series may have further members that aren't given here. A pair of members is compared in the methods that have both. The methods disagree on it if two put it in opposite orders, each by more than any stated margin, and it's otherwise too close to tell if one is within that margin. Signs are counted likewise. A percentage is null where the mean size is within the margin. Agreement between methods doesn't show that they're right.", "quantities": [{"quantity": "the lowest temperature at which the film grows, limited or not, in K", "methods_and_checks": ["Our own mean-field simulations of thermal ALD on one face of the film, every 25 °C from 50 to 650 °C, with rate constants from plane-wave DFT: rev-vdW-DF2's structures and vibrations, and each functional's single points. The model has only the film's own surface and buries free carbon only where a quantity says so, so it can miss the decomposition that ends a real window. It assumes that by-products never return, so that an uphill cycle can run, that a dose of Si or B limits itself, and that just one layer of a compound film can react in a cycle, and mixes freely. It also assumes that H and a co-reactant's own species don't crowd the precursor's, though in DFT's layers they do. Many windows rest on that, so a note gives rev-vdW-DF2's value with shared crowding where it differs. Each cycle has its own list of steps, whose choice can change a carbon-bearing precursor's growth hundreds of times, and decide whether there is any. A full layer can jam, since a step's products need their whole size in it, which can give a false lack of growth. Growth can be very sensitive to those sizes: making one residue 7% smaller cut one cycle's a hundredfold, and giving fragments that differ only in H their own sizes, in place of one, moved some onsets by over 200 K, in several functionals alike. Growth counts as the film's where it's near its composition, the precursor doesn't go on depositing with its residues, and no one foreign solid stays favoured, with over one atom a nm² of its foreign elements on the face, through all the doses (in unlimited growth, the precursor's) of the last cycle, or of most of the last ones where they swing. One usually is after some dose, so a real film may be impure. Growth doesn't count as self-limited where a longer dose of the precursor, or of a co-reactant with Al or Zn, was found to raise the deposit steeply, to several layers. All four functionals put every checked deposition from a halide, a carbonyl or RuO4 too far uphill, by about half of its enthalpy's mean size, so a lack of growth, or etching, may be false even where they agree. This model missed our pass mark against published processes (70% of each outcome right, and temperatures within 50 K, better than guessing their median and 75% in order). So did an earlier version, whose cases guided its changes. It ran at its own doses, on flat faces, and is fitted to no case, but wasn't built blind to any. Growth counted, self-limited or not, at any temperature that the paper tried, unless one foreign solid stayed favoured. The figures are rev-vdW-DF2's. Its new cases are too few for a pass. Of 6 processes that grew the metal, it grew it in 3, but all of those are just old cases with one more dose. In 6 that grew an oxide or a nitride, it grew no metal, but nothing else either. For 7 precursors, its temperatures of decomposition were a mean 219 K from the published ones (42% of the absolute temperature; +162 K with its sign), or 120 K (23%; +40 K) if their carbon can become graphite, against 85 K for guessing their median. Many of the published ones are only upper bounds, and one is disputed. On the old cases, which are no test of the changes, it grew the metal in 19 of the 24 that did (RPBE in 4, and rev-vdW-DF2 in 2 if every adsorbate crowds every other), and wrongly in 3 of the 11 that didn't. It was off by 78 K (16%; +58 K) in 18 lowest reported temperatures of growth, against 47 K for guessing, and by 267 K (50%; +255 K) in 8 of decomposition, or 126 K (24%; +37 K) with graphite, against 86 K. Temperatures outside 50 to 650 °C count as those ends, and without graphite 9 of the 15 precursors didn't decompose below 650 °C. Most of the processes that grew the metal burn the ligands of Ru, Rh or Ir, and none confirms the model's growth from a chloride, or of a silicide or an aluminide. The model also missed our pass mark on published processes for Co, Cu, Ni, Pt, W and four nitrides, with no silicide or aluminide among them. They were listed beforehand, but the model was then changed after runs on closely related cycles, and a few weren't calculated. In rev-vdW-DF2 it grew the metal in 13 of 15 that did (7 if every adsorbate crowds every other, and 4 in RPBE), though two of those were only a Cu precursor's own decomposition. The count stayed at 13 until more of nitrogen's steps were added, which made it 14, but that came after these results had been seen, so the gain is no test. It grew the metal in just 2 of 12 more that had been set aside as poorer tests. It grew a conducting nitride in 2 of 10 that did, and only from 450 °C. Of 28 that gave an oxide, another nitride or nothing, it wrongly grew the conductor in 11 (4 with that crowding), and nothing in 14. With O₂ or O₃ as the only co-reactant, all 12 processes of Co, Cu, Ni and W really gave oxides, but it gave the metal in 7. It was off by a mean 122 K (23% of the absolute temperature; +89 K with its sign) in 11 lowest reported temperatures of growth, most of all on the nitrides, against 79 K for guessing their median. In 11 temperatures of decomposition, many only bounds and none on Cu or Ni, it was off by 264 K (51%; +264 K), or 135 K (26%; +84 K) with graphite, against 66 K. Those figures count as 650 °C the 2 that didn't grow below that, and the 7 that didn't decompose (1 with graphite)."], "members": [{"member": "Si2Cl6 and then H2", "note": "None up to 923 K in rev-vdW-DF2, r²SCAN+rVV10, optB88-vdW and RPBE. Any metal from the precursor by itself grows at this compound face's rates, though it would soon cover the face, so such growth may be false. That rate is an upper bound, and the pressure can be several powers of ten off, so any etching, onset or end of growth there is unsure. Growth counts as self-limited at 475 to 650 °C in r²SCAN+rVV10; 525 to 600 °C in optB88-vdW, though it's unlimited at a lower temperature. Only thresholds tell the two apart, so it may still rise in step with the dose. At 325 to 350 °C in r²SCAN+rVV10 the cycles don't settle, but swing, and their mean is given. Such swings need the model's uniform layer, and may not be real. Near or below the simulated amounts of F*, DFT's layers rebuild the face or react, so their saturation is unsure, and a real face may go on reacting."}, {"member": "Si2H6", "note": "None up to 923 K in RPBE. With shared crowding, none. Any metal from the precursor by itself grows at this compound face's rates, though it would soon cover the face, so such growth may be false. That rate is an upper bound, and the pressure can be several powers of ten off, so any etching, onset or end of growth there is unsure. Growth counts as self-limited at 525 to 650 °C in rev-vdW-DF2; 275 to 650 °C in r²SCAN+rVV10; 325 to 650 °C in optB88-vdW, though it's unlimited at a lower temperature. Only thresholds tell the two apart, so it may still rise in step with the dose. In rev-vdW-DF2 at 400 °C a dose converts or removes nearly all of the main solid in the one layer within reach, so with a deeper reach it might go on. Near or below the simulated amounts of F* and Si*, DFT's layers rebuild the face or react, so their saturation is unsure, and a real face may go on reacting.", "rev-vdW-DF2": 598.0, "r²SCAN+rVV10": 548.0, "optB88-vdW": 548.0}, {"member": "Si3H8", "note": "None up to 923 K in RPBE. With shared crowding, none. Any metal from the precursor by itself grows at this compound face's rates, though it would soon cover the face, so such growth may be false. That rate is an upper bound, and the pressure can be several powers of ten off, so any etching, onset or end of growth there is unsure. Growth counts as self-limited at 550 to 650 °C in rev-vdW-DF2; 275 to 650 °C in r²SCAN+rVV10; 325 to 650 °C in optB88-vdW, though it's unlimited at a lower temperature. Only thresholds tell the two apart, so it may still rise in step with the dose. At 275 °C in r²SCAN+rVV10 the cycles don't settle, but swing, and their mean is given. Such swings need the model's uniform layer, and may not be real. In rev-vdW-DF2 at 400 °C a dose converts or removes nearly all of the main solid in the one layer within reach, so with a deeper reach it might go on. Near or below the simulated amounts of F* and Si*, DFT's layers rebuild the face or react, so their saturation is unsure, and a real face may go on reacting.", "rev-vdW-DF2": 573.0, "r²SCAN+rVV10": 548.0, "optB88-vdW": 548.0}, {"member": "SiCl4 and then H2", "note": "None up to 923 K in rev-vdW-DF2, r²SCAN+rVV10, optB88-vdW and RPBE. Any metal from the precursor by itself grows at this compound face's rates, though it would soon cover the face, so such growth may be false. That rate is an upper bound, and the pressure can be several powers of ten off, so any etching, onset or end of growth there is unsure. Growth counts as self-limited at 500 to 650 °C in r²SCAN+rVV10; 550 to 600 °C in optB88-vdW, though it's unlimited at a lower temperature. Only thresholds tell the two apart, so it may still rise in step with the dose. Near or below the simulated amounts of F*, DFT's layers rebuild the face or react, so their saturation is unsure, and a real face may go on reacting."}, {"member": "SiH2I2", "note": "None up to 923 K in RPBE. With shared crowding, none. Any metal from the precursor by itself grows at this compound face's rates, though it would soon cover the face, so such growth may be false. That rate is an upper bound, and the pressure can be several powers of ten off, so any etching, onset or end of growth there is unsure. Growth counts as self-limited at 550 to 650 °C in rev-vdW-DF2; 500 to 650 °C in r²SCAN+rVV10; 475 to 650 °C in optB88-vdW, though it's unlimited at a lower temperature. Only thresholds tell the two apart, so it may still rise in step with the dose. At 600 °C in r²SCAN+rVV10; 525 °C in optB88-vdW the cycles don't settle, but swing, and their mean is given. Such swings need the model's uniform layer, and may not be real. Up to 400 °C the film is etched as MoF4 in only some functionals (400 °C in RPBE), so that may be their error. Near or below the simulated amounts of F*, DFT's layers rebuild the face or react, so their saturation is unsure, and a real face may go on reacting.", "rev-vdW-DF2": 823.0, "r²SCAN+rVV10": 873.0, "optB88-vdW": 798.0}, {"member": "SiH3CH3", "note": "None up to 923 K in RPBE. With shared crowding, 873 K. Any metal from the precursor by itself grows at this compound face's rates, though it would soon cover the face, so such growth may be false. That rate is an upper bound, and the pressure can be several powers of ten off, so any etching, onset or end of growth there is unsure. Growth counts as self-limited at 525 to 650 °C in rev-vdW-DF2; 275 to 650 °C in r²SCAN+rVV10; 325 to 650 °C in optB88-vdW, though it's unlimited at a lower temperature. Only thresholds tell the two apart, so it may still rise in step with the dose. Up to 400 °C the film is etched as MoF4 in only some functionals (400 °C in RPBE), so that may be their error. Near or below the simulated amounts of CHC*, F* and Si*, DFT's layers rebuild the face or react, so their saturation is unsure, and a real face may go on reacting.", "rev-vdW-DF2": 648.0, "r²SCAN+rVV10": 598.0, "optB88-vdW": 598.0}, {"member": "SiH3Cl", "note": "None up to 923 K in RPBE. With shared crowding, 848 K. Any metal from the precursor by itself grows at this compound face's rates, though it would soon cover the face, so such growth may be false. That rate is an upper bound, and the pressure can be several powers of ten off, so any etching, onset or end of growth there is unsure. Growth counts as self-limited at 525 to 650 °C in rev-vdW-DF2; 425 to 650 °C in r²SCAN+rVV10; 425 to 650 °C in optB88-vdW, though it's unlimited at a lower temperature. Only thresholds tell the two apart, so it may still rise in step with the dose. At 450 °C in optB88-vdW the cycles don't settle, but swing, and their mean is given. Such swings need the model's uniform layer, and may not be real. Near or below the simulated amounts of F*, DFT's layers rebuild the face or react, so their saturation is unsure, and a real face may go on reacting.", "rev-vdW-DF2": 723.0, "r²SCAN+rVV10": 773.0, "optB88-vdW": 723.0}, {"member": "SiH3N(CH3)2", "note": "None up to 923 K in RPBE. With shared crowding, none. The cycles already deposit from 548 K in optB88-vdW (solid Si3N4), and only the favouring of that solid keeps this from counting. How much of it would form wasn't calculated. Any metal from the precursor by itself grows at this compound face's rates, though it would soon cover the face, so such growth may be false. That rate is an upper bound, and the pressure can be several powers of ten off, so any etching, onset or end of growth there is unsure. Growth counts as self-limited at 525 to 650 °C in rev-vdW-DF2; 275 to 650 °C in r²SCAN+rVV10; 325 to 650 °C in optB88-vdW, though it's unlimited at a lower temperature. Only thresholds tell the two apart, so it may still rise in step with the dose. Near or below the simulated amounts of F* and Si*, DFT's layers rebuild the face or react, so their saturation is unsure, and a real face may go on reacting.", "rev-vdW-DF2": 548.0, "r²SCAN+rVV10": 523.0, "optB88-vdW": 648.0}, {"member": "SiH4", "note": "None up to 923 K in RPBE. With shared crowding, none. Any metal from the precursor by itself grows at this compound face's rates, though it would soon cover the face, so such growth may be false. That rate is an upper bound, and the pressure can be several powers of ten off, so any etching, onset or end of growth there is unsure. Growth counts as self-limited at 525 to 650 °C in rev-vdW-DF2; 275 to 650 °C in r²SCAN+rVV10; 325 to 650 °C in optB88-vdW, though it's unlimited at a lower temperature. Only thresholds tell the two apart, so it may still rise in step with the dose. In rev-vdW-DF2 at 400 °C a dose converts or removes nearly all of the main solid in the one layer within reach, so with a deeper reach it might go on. Near or below the simulated amounts of F* and Si*, DFT's layers rebuild the face or react, so their saturation is unsure, and a real face may go on reacting.", "rev-vdW-DF2": 648.0, "r²SCAN+rVV10": 573.0, "optB88-vdW": 598.0}, {"member": "SiH4 and then H2", "note": "None up to 923 K in RPBE. With shared crowding, none. Any metal from the precursor by itself grows at this compound face's rates, though it would soon cover the face, so such growth may be false. That rate is an upper bound, and the pressure can be several powers of ten off, so any etching, onset or end of growth there is unsure. Growth counts as self-limited at 525 to 650 °C in rev-vdW-DF2; 275 to 650 °C in r²SCAN+rVV10; 325 to 650 °C in optB88-vdW, though it's unlimited at a lower temperature. Only thresholds tell the two apart, so it may still rise in step with the dose. In rev-vdW-DF2 at 400 °C a dose converts or removes nearly all of the main solid in the one layer within reach, so with a deeper reach it might go on. Near or below the simulated amounts of F* and Si*, DFT's layers rebuild the face or react, so their saturation is unsure, and a real face may go on reacting.", "rev-vdW-DF2": 648.0, "r²SCAN+rVV10": 573.0, "optB88-vdW": 598.0}, {"member": "SiHCl3 and then H2", "note": "None up to 923 K in rev-vdW-DF2, r²SCAN+rVV10, optB88-vdW and RPBE. Any metal from the precursor by itself grows at this compound face's rates, though it would soon cover the face, so such growth may be false. That rate is an upper bound, and the pressure can be several powers of ten off, so any etching, onset or end of growth there is unsure. Growth counts as self-limited at 475 to 650 °C in r²SCAN+rVV10; 525 to 600 °C in optB88-vdW, though it's unlimited at a lower temperature. Only thresholds tell the two apart, so it may still rise in step with the dose. Near or below the simulated amounts of F*, DFT's layers rebuild the face or react, so their saturation is unsure, and a real face may go on reacting."}], "agreement": {"margin": 25.0, "all methods": {"on_each_member's_sign": {"agree": 8, "disagree": 0}, "on_each_pair's_order": {"agree": 15, "disagree": 4, "too_close_to_tell": 9}}, "r²SCAN+rVV10 against rev-vdW-DF2": {"on_each_member's_sign": {"agree": 8, "disagree": 0}, "on_each_pair's_order": {"agree": 18, "disagree": 0, "too_close_to_tell": 10}, "mean_difference": -25.0, "mean_absolute_difference_as_percent_of_the_mean_size": 7.7, "mean_absolute_difference_in_changes_between_members_as_percent_of_their_mean_size": 56.6}, "optB88-vdW against rev-vdW-DF2": {"on_each_member's_sign": {"agree": 8, "disagree": 0}, "on_each_pair's_order": {"agree": 19, "disagree": 4, "too_close_to_tell": 5}, "mean_difference": -18.8, "mean_absolute_difference_as_percent_of_the_mean_size": 6.7, "mean_absolute_difference_in_changes_between_members_as_percent_of_their_mean_size": 49.6}}}, {"quantity": "the width of the film's window of self-limited growth up to 400 °C, in K (25 for each temperature in it)", "methods_and_checks": ["Our own mean-field simulations of thermal ALD on one face of the film, every 25 °C from 50 to 650 °C, with rate constants from plane-wave DFT: rev-vdW-DF2's structures and vibrations, and each functional's single points. The model has only the film's own surface and buries free carbon only where a quantity says so, so it can miss the decomposition that ends a real window. It assumes that by-products never return, so that an uphill cycle can run, that a dose of Si or B limits itself, and that just one layer of a compound film can react in a cycle, and mixes freely. It also assumes that H and a co-reactant's own species don't crowd the precursor's, though in DFT's layers they do. Many windows rest on that, so a note gives rev-vdW-DF2's value with shared crowding where it differs. Each cycle has its own list of steps, whose choice can change a carbon-bearing precursor's growth hundreds of times, and decide whether there is any. A full layer can jam, since a step's products need their whole size in it, which can give a false lack of growth. Growth can be very sensitive to those sizes: making one residue 7% smaller cut one cycle's a hundredfold, and giving fragments that differ only in H their own sizes, in place of one, moved some onsets by over 200 K, in several functionals alike. Growth counts as the film's where it's near its composition, the precursor doesn't go on depositing with its residues, and no one foreign solid stays favoured, with over one atom a nm² of its foreign elements on the face, through all the doses (in unlimited growth, the precursor's) of the last cycle, or of most of the last ones where they swing. One usually is after some dose, so a real film may be impure. Growth doesn't count as self-limited where a longer dose of the precursor, or of a co-reactant with Al or Zn, was found to raise the deposit steeply, to several layers. All four functionals put every checked deposition from a halide, a carbonyl or RuO4 too far uphill, by about half of its enthalpy's mean size, so a lack of growth, or etching, may be false even where they agree. This model missed our pass mark against published processes (70% of each outcome right, and temperatures within 50 K, better than guessing their median and 75% in order). So did an earlier version, whose cases guided its changes. It ran at its own doses, on flat faces, and is fitted to no case, but wasn't built blind to any. Growth counted, self-limited or not, at any temperature that the paper tried, unless one foreign solid stayed favoured. The figures are rev-vdW-DF2's. Its new cases are too few for a pass. Of 6 processes that grew the metal, it grew it in 3, but all of those are just old cases with one more dose. In 6 that grew an oxide or a nitride, it grew no metal, but nothing else either. For 7 precursors, its temperatures of decomposition were a mean 219 K from the published ones (42% of the absolute temperature; +162 K with its sign), or 120 K (23%; +40 K) if their carbon can become graphite, against 85 K for guessing their median. Many of the published ones are only upper bounds, and one is disputed. On the old cases, which are no test of the changes, it grew the metal in 19 of the 24 that did (RPBE in 4, and rev-vdW-DF2 in 2 if every adsorbate crowds every other), and wrongly in 3 of the 11 that didn't. It was off by 78 K (16%; +58 K) in 18 lowest reported temperatures of growth, against 47 K for guessing, and by 267 K (50%; +255 K) in 8 of decomposition, or 126 K (24%; +37 K) with graphite, against 86 K. Temperatures outside 50 to 650 °C count as those ends, and without graphite 9 of the 15 precursors didn't decompose below 650 °C. Most of the processes that grew the metal burn the ligands of Ru, Rh or Ir, and none confirms the model's growth from a chloride, or of a silicide or an aluminide. The model also missed our pass mark on published processes for Co, Cu, Ni, Pt, W and four nitrides, with no silicide or aluminide among them. They were listed beforehand, but the model was then changed after runs on closely related cycles, and a few weren't calculated. In rev-vdW-DF2 it grew the metal in 13 of 15 that did (7 if every adsorbate crowds every other, and 4 in RPBE), though two of those were only a Cu precursor's own decomposition. The count stayed at 13 until more of nitrogen's steps were added, which made it 14, but that came after these results had been seen, so the gain is no test. It grew the metal in just 2 of 12 more that had been set aside as poorer tests. It grew a conducting nitride in 2 of 10 that did, and only from 450 °C. Of 28 that gave an oxide, another nitride or nothing, it wrongly grew the conductor in 11 (4 with that crowding), and nothing in 14. With O₂ or O₃ as the only co-reactant, all 12 processes of Co, Cu, Ni and W really gave oxides, but it gave the metal in 7. It was off by a mean 122 K (23% of the absolute temperature; +89 K with its sign) in 11 lowest reported temperatures of growth, most of all on the nitrides, against 79 K for guessing their median. In 11 temperatures of decomposition, many only bounds and none on Cu or Ni, it was off by 264 K (51%; +264 K), or 135 K (26%; +84 K) with graphite, against 66 K. Those figures count as 650 °C the 2 that didn't grow below that, and the 7 that didn't decompose (1 with graphite)."], "members": [{"member": "Si2Cl6 and then H2", "note": "Any metal from the precursor by itself grows at this compound face's rates, though it would soon cover the face, so such growth may be false. That rate is an upper bound, and the pressure can be several powers of ten off, so any etching, onset or end of growth there is unsure. Growth counts as self-limited at 475 to 650 °C in r²SCAN+rVV10; 525 to 600 °C in optB88-vdW, though it's unlimited at a lower temperature. Only thresholds tell the two apart, so it may still rise in step with the dose. At 325 to 350 °C in r²SCAN+rVV10 the cycles don't settle, but swing, and their mean is given. Such swings need the model's uniform layer, and may not be real. Near or below the simulated amounts of F*, DFT's layers rebuild the face or react, so their saturation is unsure, and a real face may go on reacting.", "rev-vdW-DF2": 0.0, "r²SCAN+rVV10": 0.0, "optB88-vdW": 0.0, "RPBE": 0.0}, {"member": "Si2H6", "note": "Any metal from the precursor by itself grows at this compound face's rates, though it would soon cover the face, so such growth may be false. That rate is an upper bound, and the pressure can be several powers of ten off, so any etching, onset or end of growth there is unsure. Growth counts as self-limited at 525 to 650 °C in rev-vdW-DF2; 275 to 650 °C in r²SCAN+rVV10; 325 to 650 °C in optB88-vdW, though it's unlimited at a lower temperature. Only thresholds tell the two apart, so it may still rise in step with the dose. In rev-vdW-DF2 at 400 °C a dose converts or removes nearly all of the main solid in the one layer within reach, so with a deeper reach it might go on. Near or below the simulated amounts of F* and Si*, DFT's layers rebuild the face or react, so their saturation is unsure, and a real face may go on reacting.", "rev-vdW-DF2": 0.0, "RPBE": 0.0}, {"member": "Si3H8", "note": "Any metal from the precursor by itself grows at this compound face's rates, though it would soon cover the face, so such growth may be false. That rate is an upper bound, and the pressure can be several powers of ten off, so any etching, onset or end of growth there is unsure. Growth counts as self-limited at 550 to 650 °C in rev-vdW-DF2; 275 to 650 °C in r²SCAN+rVV10; 325 to 650 °C in optB88-vdW, though it's unlimited at a lower temperature. Only thresholds tell the two apart, so it may still rise in step with the dose. At 275 °C in r²SCAN+rVV10 the cycles don't settle, but swing, and their mean is given. Such swings need the model's uniform layer, and may not be real. In rev-vdW-DF2 at 400 °C a dose converts or removes nearly all of the main solid in the one layer within reach, so with a deeper reach it might go on. Near or below the simulated amounts of F* and Si*, DFT's layers rebuild the face or react, so their saturation is unsure, and a real face may go on reacting.", "rev-vdW-DF2": 0.0, "RPBE": 0.0}, {"member": "SiCl4 and then H2", "note": "Any metal from the precursor by itself grows at this compound face's rates, though it would soon cover the face, so such growth may be false. That rate is an upper bound, and the pressure can be several powers of ten off, so any etching, onset or end of growth there is unsure. Growth counts as self-limited at 500 to 650 °C in r²SCAN+rVV10; 550 to 600 °C in optB88-vdW, though it's unlimited at a lower temperature. Only thresholds tell the two apart, so it may still rise in step with the dose. Near or below the simulated amounts of F*, DFT's layers rebuild the face or react, so their saturation is unsure, and a real face may go on reacting.", "rev-vdW-DF2": 0.0, "r²SCAN+rVV10": 0.0, "optB88-vdW": 0.0, "RPBE": 0.0}, {"member": "SiH2I2", "note": "Any metal from the precursor by itself grows at this compound face's rates, though it would soon cover the face, so such growth may be false. That rate is an upper bound, and the pressure can be several powers of ten off, so any etching, onset or end of growth there is unsure. Growth counts as self-limited at 550 to 650 °C in rev-vdW-DF2; 500 to 650 °C in r²SCAN+rVV10; 475 to 650 °C in optB88-vdW, though it's unlimited at a lower temperature. Only thresholds tell the two apart, so it may still rise in step with the dose. At 600 °C in r²SCAN+rVV10; 525 °C in optB88-vdW the cycles don't settle, but swing, and their mean is given. Such swings need the model's uniform layer, and may not be real. Up to 400 °C the film is etched as MoF4 in only some functionals (400 °C in RPBE), so that may be their error. Near or below the simulated amounts of F*, DFT's layers rebuild the face or react, so their saturation is unsure, and a real face may go on reacting.", "rev-vdW-DF2": 0.0, "r²SCAN+rVV10": 0.0, "optB88-vdW": 0.0, "RPBE": 0.0}, {"member": "SiH3CH3", "note": "Any metal from the precursor by itself grows at this compound face's rates, though it would soon cover the face, so such growth may be false. That rate is an upper bound, and the pressure can be several powers of ten off, so any etching, onset or end of growth there is unsure. Growth counts as self-limited at 525 to 650 °C in rev-vdW-DF2; 275 to 650 °C in r²SCAN+rVV10; 325 to 650 °C in optB88-vdW, though it's unlimited at a lower temperature. Only thresholds tell the two apart, so it may still rise in step with the dose. Up to 400 °C the film is etched as MoF4 in only some functionals (400 °C in RPBE), so that may be their error. Near or below the simulated amounts of CHC*, F* and Si*, DFT's layers rebuild the face or react, so their saturation is unsure, and a real face may go on reacting.", "rev-vdW-DF2": 0.0, "RPBE": 0.0}, {"member": "SiH3Cl", "note": "Any metal from the precursor by itself grows at this compound face's rates, though it would soon cover the face, so such growth may be false. That rate is an upper bound, and the pressure can be several powers of ten off, so any etching, onset or end of growth there is unsure. Growth counts as self-limited at 525 to 650 °C in rev-vdW-DF2; 425 to 650 °C in r²SCAN+rVV10; 425 to 650 °C in optB88-vdW, though it's unlimited at a lower temperature. Only thresholds tell the two apart, so it may still rise in step with the dose. At 450 °C in optB88-vdW the cycles don't settle, but swing, and their mean is given. Such swings need the model's uniform layer, and may not be real. Near or below the simulated amounts of F*, DFT's layers rebuild the face or react, so their saturation is unsure, and a real face may go on reacting.", "rev-vdW-DF2": 0.0, "r²SCAN+rVV10": 0.0, "optB88-vdW": 0.0, "RPBE": 0.0}, {"member": "SiH3N(CH3)2", "note": "Any metal from the precursor by itself grows at this compound face's rates, though it would soon cover the face, so such growth may be false. That rate is an upper bound, and the pressure can be several powers of ten off, so any etching, onset or end of growth there is unsure. Growth counts as self-limited at 525 to 650 °C in rev-vdW-DF2; 275 to 650 °C in r²SCAN+rVV10; 325 to 650 °C in optB88-vdW, though it's unlimited at a lower temperature. Only thresholds tell the two apart, so it may still rise in step with the dose. Near or below the simulated amounts of F* and Si*, DFT's layers rebuild the face or react, so their saturation is unsure, and a real face may go on reacting.", "rev-vdW-DF2": 0.0, "optB88-vdW": 50.0, "RPBE": 0.0}, {"member": "SiH4", "note": "Any metal from the precursor by itself grows at this compound face's rates, though it would soon cover the face, so such growth may be false. That rate is an upper bound, and the pressure can be several powers of ten off, so any etching, onset or end of growth there is unsure. Growth counts as self-limited at 525 to 650 °C in rev-vdW-DF2; 275 to 650 °C in r²SCAN+rVV10; 325 to 650 °C in optB88-vdW, though it's unlimited at a lower temperature. Only thresholds tell the two apart, so it may still rise in step with the dose. In rev-vdW-DF2 at 400 °C a dose converts or removes nearly all of the main solid in the one layer within reach, so with a deeper reach it might go on. Near or below the simulated amounts of F* and Si*, DFT's layers rebuild the face or react, so their saturation is unsure, and a real face may go on reacting.", "rev-vdW-DF2": 0.0, "r²SCAN+rVV10": 125.0, "RPBE": 0.0}, {"member": "SiH4 and then H2", "note": "Any metal from the precursor by itself grows at this compound face's rates, though it would soon cover the face, so such growth may be false. That rate is an upper bound, and the pressure can be several powers of ten off, so any etching, onset or end of growth there is unsure. Growth counts as self-limited at 525 to 650 °C in rev-vdW-DF2; 275 to 650 °C in r²SCAN+rVV10; 325 to 650 °C in optB88-vdW, though it's unlimited at a lower temperature. Only thresholds tell the two apart, so it may still rise in step with the dose. In rev-vdW-DF2 at 400 °C a dose converts or removes nearly all of the main solid in the one layer within reach, so with a deeper reach it might go on. Near or below the simulated amounts of F* and Si*, DFT's layers rebuild the face or react, so their saturation is unsure, and a real face may go on reacting.", "rev-vdW-DF2": 0.0, "r²SCAN+rVV10": 125.0, "RPBE": 0.0}, {"member": "SiHCl3 and then H2", "note": "Any metal from the precursor by itself grows at this compound face's rates, though it would soon cover the face, so such growth may be false. That rate is an upper bound, and the pressure can be several powers of ten off, so any etching, onset or end of growth there is unsure. Growth counts as self-limited at 475 to 650 °C in r²SCAN+rVV10; 525 to 600 °C in optB88-vdW, though it's unlimited at a lower temperature. Only thresholds tell the two apart, so it may still rise in step with the dose. Near or below the simulated amounts of F*, DFT's layers rebuild the face or react, so their saturation is unsure, and a real face may go on reacting.", "rev-vdW-DF2": 0.0, "r²SCAN+rVV10": 0.0, "optB88-vdW": 0.0, "RPBE": 0.0}]}]}